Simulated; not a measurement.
{"formula": "Pt3AuSn6", "space_group": "R-3m", "property": "plasma frequency and Fermi velocity", "method": {"name": "r²SCAN", "program": "The DFT code and BoltzTraP2 26.3.1", "known_error": "In our tests on 28 metals, its plasma frequencies missed the measured ones by 13% in the median and were mostly too high, most of all in the magnets Fe and FeSn, at 1.7 and 2.6 times the measured."}, "notes": ["BoltzTraP2 interpolated the bands from 264 irreducible k-points. The sums over the Fermi surface are at 300 K, without spin–orbit coupling. The plasma frequency is Drude's, unscreened. All electrons are taken to have one mean free path λ, which isn't calculated. Correlations that make electrons heavier are left out."], "structure": {"cell": {"a": 4.444, "c": 39.057}, "sites": [["Pt", "3a", 0, 0, 0], ["Pt", "6c", 0, 0, 0.4293], ["Au", "3b", 0, 0, 0.5], ["Sn", "6c", 0, 0, 0.0733], ["Sn", "6c", 0, 0, 0.2046], ["Sn", "6c", 0, 0, 0.3591]], "relaxed_in": "r²SCAN", "starting_structure": "a guess, made by putting other elements into another crystal's structure, and relaxing or resizing it with learned potentials"}, "values": {"plasma_frequency_eV": 4.86, "rms_fermi_velocity_1e5_m_per_s": 8.25, "resistivity_times_mean_free_path_1e-16_ohm_m2": 18.4, "lowest_plasma_frequency_eV": 3.39, "highest_plasma_frequency_eV": 5.45, "resistivity_times_mean_free_path_along_best_axis_1e-16_ohm_m2": 14.8, "resistivity_times_mean_free_path_along_worst_axis_1e-16_ohm_m2": 35.7}, "ground_state": {"method": "r²SCAN", "program": "dft", "energy_above_hull_meV_per_atom": 2, "magnetic_order": "none"}, "notes_on_the_results": {"notes": ["The plasma frequency is 5.45 eV in the ab plane and 3.39 along c, with a root mean square of 4.86. On their own k-mesh, these sums have 0.30 states per eV and atom at the Fermi level.", "The resistivity times λ is 14.8 × 10⁻¹⁶ Ω m² in the ab plane and 35.7 along c, with a harmonic mean of 18.4."]}, "run_times": {"this_property": ["r²SCAN single point with band energies (10 atoms, 196 k-points, bands at 49 k-points): 15 s on 4 vCPUs (AMD EPYC).", "r²SCAN single point with band energies, 4 runs (10 atoms, 196 k-points): from 8 s (bands at 111 k-points) to 22 s (bands at 320 k-points) on 16 vCPUs (AMD EPYC), summing to 69 s.", "BoltzTraP2, band interpolation and Boltzmann transport, 3 runs (10 atoms, 9 bands): from 7 s (49 irreducible k-points) to 12 s (111 irreducible k-points) on 4 vCPUs (AMD EPYC), summing to 28 s.", "Together these used 21 vCPU-minutes."]}}